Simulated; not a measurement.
{"series": "The (001) films of PdSi (MnP type) with both faces ending in Si that, as cut, lies 0.73 Å above the next layer, of Pd", "what_changes": "the thickness", "about": "These values are gathered from the members' own records, and the series may have further members that aren't given here. A pair of members is compared in the methods that have both. The methods disagree on it if two put it in opposite orders, each by more than any stated margin, and it's otherwise too close to tell if one is within that margin. Signs are counted likewise. A percentage is null where the mean size is within the margin. Agreement between methods doesn't show that they're right.", "quantities": [{"quantity": "the ballistic conductance per area along [010], in 1/(fΩ m²)", "methods_and_checks": ["Plane-wave DFT in VASP, for perfect, free-standing cuts through the crystal, relaxed in r²SCAN in their shortest repeat, and scaled to each other method's lattice. PBEsol+SOC has spin–orbit coupling. Sizes are nominal. The ballistic conductance counts the open channels at 300 K, and isn't a resistivity. It hasn't been checked against measurements."], "members": [{"member": "0.61 nm, of Pd4Si4", "r²SCAN": 0.715, "PBEsol": 0.731, "RPBE": 0.791, "PBEsol+SOC": 0.726}, {"member": "1.23 nm, of Pd8Si8", "r²SCAN": 0.555, "PBEsol": 0.563, "RPBE": 0.567, "PBEsol+SOC": 0.556}, {"member": "1.84 nm, of Pd12Si12", "r²SCAN": 0.473, "PBEsol": 0.479, "RPBE": 0.476, "PBEsol+SOC": 0.478}], "agreement": {"margin": 0.01, "all methods": {"on_each_member's_sign": {"agree": 3, "disagree": 0}, "on_each_pair's_order": {"agree": 3, "disagree": 0}}, "PBEsol against r²SCAN": {"on_each_member's_sign": {"agree": 3, "disagree": 0}, "on_each_pair's_order": {"agree": 3, "disagree": 0}, "mean_difference": 0.01, "mean_absolute_difference_as_percent_of_the_mean_size": 1.7, "mean_absolute_difference_in_changes_between_members_as_percent_of_their_mean_size": 4.1}, "RPBE against r²SCAN": {"on_each_member's_sign": {"agree": 3, "disagree": 0}, "on_each_pair's_order": {"agree": 3, "disagree": 0}, "mean_difference": 0.0303, "mean_absolute_difference_as_percent_of_the_mean_size": 5.2, "mean_absolute_difference_in_changes_between_members_as_percent_of_their_mean_size": 30.2}, "PBEsol+SOC against r²SCAN": {"on_each_member's_sign": {"agree": 3, "disagree": 0}, "on_each_pair's_order": {"agree": 3, "disagree": 0}, "mean_difference": 0.00567, "mean_absolute_difference_as_percent_of_the_mean_size": 1.0, "mean_absolute_difference_in_changes_between_members_as_percent_of_their_mean_size": 4.1}}}, {"quantity": "the ballistic conductance per area along [100], in 1/(fΩ m²)", "methods_and_checks": ["Plane-wave DFT in VASP, for perfect, free-standing cuts through the crystal, relaxed in r²SCAN in their shortest repeat, and scaled to each other method's lattice. PBEsol+SOC has spin–orbit coupling. Sizes are nominal. The ballistic conductance counts the open channels at 300 K, and isn't a resistivity. It hasn't been checked against measurements."], "members": [{"member": "0.61 nm, of Pd4Si4", "r²SCAN": 0.349, "PBEsol": 0.359, "RPBE": 0.415, "PBEsol+SOC": 0.351}, {"member": "1.23 nm, of Pd8Si8", "r²SCAN": 0.396, "PBEsol": 0.398, "RPBE": 0.376, "PBEsol+SOC": 0.39}, {"member": "1.84 nm, of Pd12Si12", "r²SCAN": 0.433, "PBEsol": 0.433, "RPBE": 0.417, "PBEsol+SOC": 0.432}], "agreement": {"margin": 0.02, "all methods": {"on_each_member's_sign": {"agree": 3, "disagree": 0}, "on_each_pair's_order": {"agree": 1, "disagree": 1, "too_close_to_tell": 1}}, "PBEsol against r²SCAN": {"on_each_member's_sign": {"agree": 3, "disagree": 0}, "on_each_pair's_order": {"agree": 3, "disagree": 0}, "mean_difference": 0.004, "mean_absolute_difference_as_percent_of_the_mean_size": 1.0, "mean_absolute_difference_in_changes_between_members_as_percent_of_their_mean_size": 11.9}, "RPBE against r²SCAN": {"on_each_member's_sign": {"agree": 3, "disagree": 0}, "on_each_pair's_order": {"agree": 1, "disagree": 1, "too_close_to_tell": 1}, "mean_difference": 0.01, "mean_absolute_difference_as_percent_of_the_mean_size": 8.7, "mean_absolute_difference_in_changes_between_members_as_percent_of_their_mean_size": 102.4}, "PBEsol+SOC against r²SCAN": {"on_each_member's_sign": {"agree": 3, "disagree": 0}, "on_each_pair's_order": {"agree": 3, "disagree": 0}, "mean_difference": -0.00167, "mean_absolute_difference_as_percent_of_the_mean_size": 0.8, "mean_absolute_difference_in_changes_between_members_as_percent_of_their_mean_size": 9.5}}}, {"quantity": "the excess energy over the bulk and any surplus element, for the nominal surface, as a mean of both faces, in J/m²", "methods_and_checks": ["Plane-wave DFT in VASP, for perfect, free-standing cuts through the crystal, relaxed in r²SCAN in their shortest repeat, and scaled to each other method's lattice. PBEsol+SOC has spin–orbit coupling. Sizes are nominal. The ballistic conductance counts the open channels at 300 K, and isn't a resistivity. It hasn't been checked against measurements."], "members": [{"member": "0.61 nm, of Pd4Si4", "r²SCAN": 1.66, "PBEsol": 1.79, "RPBE": 1.32}, {"member": "1.23 nm, of Pd8Si8", "r²SCAN": 1.69, "PBEsol": 1.81, "RPBE": 1.35}, {"member": "1.84 nm, of Pd12Si12", "r²SCAN": 1.67, "PBEsol": 1.8, "RPBE": 1.33}], "agreement": {"margin": 0.03, "all methods": {"on_each_member's_sign": {"agree": 3, "disagree": 0}, "on_each_pair's_order": {"agree": 0, "disagree": 0, "too_close_to_tell": 3}}, "PBEsol against r²SCAN": {"on_each_member's_sign": {"agree": 3, "disagree": 0}, "on_each_pair's_order": {"agree": 0, "disagree": 0, "too_close_to_tell": 3}, "mean_difference": 0.127, "mean_absolute_difference_as_percent_of_the_mean_size": 7.6, "mean_absolute_difference_in_changes_between_members_as_percent_of_their_mean_size": null}, "RPBE against r²SCAN": {"on_each_member's_sign": {"agree": 3, "disagree": 0}, "on_each_pair's_order": {"agree": 0, "disagree": 0, "too_close_to_tell": 3}, "mean_difference": -0.34, "mean_absolute_difference_as_percent_of_the_mean_size": 20.3, "mean_absolute_difference_in_changes_between_members_as_percent_of_their_mean_size": null}}}]}